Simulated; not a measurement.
{"series": "Thermal ALD from Cu(hfac)(cod) and AlCl3 and then H2", "what_changes": "the film or its face", "about": "These values are gathered from the members' own records, and the series may have further members that aren't given here. A pair of members is compared in the methods that have both. The methods disagree on it if two put it in opposite orders, each by more than any stated margin, and it's otherwise too close to tell if one is within that margin. Signs are counted likewise. A percentage is null where the mean size is within the margin. Agreement between methods doesn't show that they're right.", "quantities": [{"quantity": "the lowest temperature at which one dose of the precursor by itself leaves a C atom a nm² in broken ligands, in K", "methods_and_checks": ["Our own mean-field simulations of thermal ALD on one face of the film, every 25 °C from 50 to 650 °C, with rate constants from plane-wave DFT: rev-vdW-DF2's structures and vibrations, and each functional's single points. Doses are 10 Pa of the precursor for 2 s and 100 Pa of each co-reactant for 10 s. optB88-vdW is close kin to rev-vdW-DF2, and RPBE has no dispersion, which can give a molecule a false barrier to landing. The model has only the film's own surface and buries free carbon only where a quantity says so, so it can miss the decomposition that ends a real window. It assumes that by-products never return, so that an uphill cycle can run, that a dose of Si or B limits itself, and that just one layer of a compound film can react in a cycle, and mixes freely. It also assumes that H and a co-reactant's own species don't crowd the precursor's, though in DFT's layers they do. Many windows rest on that, so a note gives rev-vdW-DF2's value with shared crowding where it differs. Each cycle has its own list of steps, whose choice can change a carbon-bearing precursor's growth hundreds of times, and decide whether there is any. A full layer can jam, since a step's products need their whole size in it, which can give a false lack of growth. Growth can be very sensitive to those sizes: making one residue 7% smaller cut one cycle's a hundredfold, and giving fragments that differ only in H their own sizes, in place of one, moved some onsets by over 200 K, in several functionals alike. Growth counts as the film's where it's near its composition, the precursor doesn't go on depositing with its residues, and no one foreign solid stays favoured, with over one atom a nm² of its foreign elements on the face, through all the doses (in unlimited growth, the precursor's) of the last cycle, or of most of the last ones where they swing. One usually is after some dose, so a real film may be impure. Growth doesn't count as self-limited where a longer dose of the precursor, or of a co-reactant with Al or Zn, was found to raise the deposit steeply, to several layers. All four functionals put every checked deposition from a halide, a carbonyl or RuO4 too far uphill, by about half of its enthalpy's mean size, so a lack of growth, or etching, may be false even where they agree. This model missed our pass mark against published processes (70% of each outcome right, and temperatures within 50 K, better than guessing their median and 75% in order). So did an earlier version, whose cases guided its changes. It ran at its own doses, on flat faces, and is fitted to no case, but wasn't built blind to any. Growth counted, self-limited or not, at any temperature that the paper tried, unless one foreign solid stayed favoured. The figures are rev-vdW-DF2's. Its new cases are too few for a pass. Of 6 processes that grew the metal, it grew it in 3, but all of those are just old cases with one more dose. In 6 that grew an oxide or a nitride, it grew no metal, but nothing else either. For 7 precursors, its temperatures of decomposition were a mean 219 K from the published ones (42% of the absolute temperature; +162 K with its sign), or 120 K (23%; +40 K) if their carbon can become graphite, against 85 K for guessing their median. Many of the published ones are only upper bounds, and one is disputed. On the old cases, which are no test of the changes, it grew the metal in 19 of the 24 that did (RPBE in 4, and rev-vdW-DF2 in 2 if every adsorbate crowds every other), and wrongly in 3 of the 11 that didn't. It was off by 78 K (16%; +58 K) in 18 lowest reported temperatures of growth, against 47 K for guessing, and by 267 K (50%; +255 K) in 8 of decomposition, or 126 K (24%; +37 K) with graphite, against 86 K. Temperatures outside 50 to 650 °C count as those ends, and without graphite 9 of the 15 precursors didn't decompose below 650 °C. Most of the processes that grew the metal burn the ligands of Ru, Rh or Ir, and none confirms the model's growth from a chloride, or of a silicide or an aluminide. The model also missed our pass mark on published processes for Co, Cu, Ni, Pt, W and four nitrides, with no silicide or aluminide among them. They were listed beforehand, but the model was then changed after runs on closely related cycles, and a few weren't calculated. In rev-vdW-DF2 it grew the metal in 13 of 15 that did (7 if every adsorbate crowds every other, and 4 in RPBE), though two of those were only a Cu precursor's own decomposition. The count stayed at 13 until more of nitrogen's steps were added, which made it 14, but that came after these results had been seen, so the gain is no test. It grew the metal in just 2 of 12 more that had been set aside as poorer tests. It grew a conducting nitride in 2 of 10 that did, and only from 450 °C. Of 28 that gave an oxide, another nitride or nothing, it wrongly grew the conductor in 11 (4 with that crowding), and nothing in 14. With O₂ or O₃ as the only co-reactant, all 12 processes of Co, Cu, Ni and W really gave oxides, but it gave the metal in 7. It was off by a mean 122 K (23% of the absolute temperature; +89 K with its sign) in 11 lowest reported temperatures of growth, most of all on the nitrides, against 79 K for guessing their median. In 11 temperatures of decomposition, many only bounds and none on Cu or Ni, it was off by 264 K (51%; +264 K), or 135 K (26%; +84 K) with graphite, against 66 K. Those figures count as 650 °C the 2 that didn't grow below that, and the 7 that didn't decompose (1 with graphite)."], "members": [{"member": "η₂-CuAl(001)", "note": "Perhaps lower in rev-vdW-DF2, r²SCAN+rVV10, optB88-vdW and RPBE. As the precursor lands, a ligand already lets go of much of its hold on the metal, so its binding includes that, and its first barriers aren't those of the whole molecule. Whether a search finds such a form is partly chance, and can make similar precursors' binding differ by over 2 eV. The precursor's carbon has no sink in the model's main runs, so any that stays shuts the face, and limits the growth by assumption. A lack of deposition by the precursor alone, or a window's upper end, is therefore no sign that it's stable. In the other limit, if its carbon can also become graphite with no barrier, which may be too easy, the precursor alone still stops up to 650 °C in rev-vdW-DF2. Other residues, or fragments that don't reach bare C, can still shut the face, so that is no sign of stability either. Near or below the simulated amounts of F* and O*, DFT's layers rebuild the face or react, so their saturation is unsure, and a real face may go on reacting.", "rev-vdW-DF2": 323.0, "r²SCAN+rVV10": 323.0, "optB88-vdW": 323.0, "RPBE": 323.0}, {"member": "θ-CuAl₂(001)", "note": "Perhaps lower in rev-vdW-DF2, r²SCAN+rVV10, optB88-vdW and RPBE. As the precursor lands, a ligand already lets go of much of its hold on the metal, so its binding includes that, and its first barriers aren't those of the whole molecule. Whether a search finds such a form is partly chance, and can make similar precursors' binding differ by over 2 eV. The precursor's carbon has no sink in the model's main runs, so any that stays shuts the face, and limits the growth by assumption. A lack of deposition by the precursor alone, or a window's upper end, is therefore no sign that it's stable. In the other limit, if its carbon can also become graphite with no barrier, which may be too easy, the precursor alone still stops up to 650 °C in rev-vdW-DF2. Other residues, or fragments that don't reach bare C, can still shut the face, so that is no sign of stability either. Near or below the simulated amounts of Cu* and F*, DFT's layers rebuild the face or react, so their saturation is unsure, and a real face may go on reacting.", "rev-vdW-DF2": 323.0, "r²SCAN+rVV10": 323.0, "optB88-vdW": 323.0, "RPBE": 323.0}, {"member": "θ-CuAl₂(101)", "note": "Perhaps lower in rev-vdW-DF2, r²SCAN+rVV10, optB88-vdW and RPBE. As the precursor lands, a ligand already lets go of much of its hold on the metal, so its binding includes that, and its first barriers aren't those of the whole molecule. Whether a search finds such a form is partly chance, and can make similar precursors' binding differ by over 2 eV. The precursor's carbon has no sink in the model's main runs, so any that stays shuts the face, and limits the growth by assumption. A lack of deposition by the precursor alone, or a window's upper end, is therefore no sign that it's stable. In the other limit, if its carbon can also become graphite with no barrier, which may be too easy, the precursor alone still stops up to 650 °C in rev-vdW-DF2. Other residues, or fragments that don't reach bare C, can still shut the face, so that is no sign of stability either. Near or below the simulated amounts of Cu*, F* and O*, DFT's layers rebuild the face or react, so their saturation is unsure, and a real face may go on reacting.", "rev-vdW-DF2": 323.0, "r²SCAN+rVV10": 323.0, "optB88-vdW": 323.0, "RPBE": 323.0}], "agreement": {"margin": 25.0, "all methods but RPBE": {"on_each_member's_sign": {"agree": 3, "disagree": 0}, "on_each_pair's_order": {"agree": 0, "disagree": 0, "too_close_to_tell": 3}}, "all methods": {"on_each_member's_sign": {"agree": 3, "disagree": 0}, "on_each_pair's_order": {"agree": 0, "disagree": 0, "too_close_to_tell": 3}}, "r²SCAN+rVV10 against rev-vdW-DF2": {"on_each_member's_sign": {"agree": 3, "disagree": 0}, "on_each_pair's_order": {"agree": 0, "disagree": 0, "too_close_to_tell": 3}, "mean_difference": 0.0, "mean_absolute_difference_as_percent_of_the_mean_size": 0.0, "mean_absolute_difference_in_changes_between_members_as_percent_of_their_mean_size": null}, "optB88-vdW against rev-vdW-DF2": {"on_each_member's_sign": {"agree": 3, "disagree": 0}, "on_each_pair's_order": {"agree": 0, "disagree": 0, "too_close_to_tell": 3}, "mean_difference": 0.0, "mean_absolute_difference_as_percent_of_the_mean_size": 0.0, "mean_absolute_difference_in_changes_between_members_as_percent_of_their_mean_size": null}, "RPBE against rev-vdW-DF2": {"on_each_member's_sign": {"agree": 3, "disagree": 0}, "on_each_pair's_order": {"agree": 0, "disagree": 0, "too_close_to_tell": 3}, "mean_difference": 0.0, "mean_absolute_difference_as_percent_of_the_mean_size": 0.0, "mean_absolute_difference_in_changes_between_members_as_percent_of_their_mean_size": null}}}, {"quantity": "the width of the film's window of self-limited growth up to 400 °C, in K (25 for each temperature in it)", "methods_and_checks": ["Our own mean-field simulations of thermal ALD on one face of the film, every 25 °C from 50 to 650 °C, with rate constants from plane-wave DFT: rev-vdW-DF2's structures and vibrations, and each functional's single points. Doses are 10 Pa of the precursor for 2 s and 100 Pa of each co-reactant for 10 s. optB88-vdW is close kin to rev-vdW-DF2, and RPBE has no dispersion, which can give a molecule a false barrier to landing. The model has only the film's own surface and buries free carbon only where a quantity says so, so it can miss the decomposition that ends a real window. It assumes that by-products never return, so that an uphill cycle can run, that a dose of Si or B limits itself, and that just one layer of a compound film can react in a cycle, and mixes freely. It also assumes that H and a co-reactant's own species don't crowd the precursor's, though in DFT's layers they do. Many windows rest on that, so a note gives rev-vdW-DF2's value with shared crowding where it differs. Each cycle has its own list of steps, whose choice can change a carbon-bearing precursor's growth hundreds of times, and decide whether there is any. A full layer can jam, since a step's products need their whole size in it, which can give a false lack of growth. Growth can be very sensitive to those sizes: making one residue 7% smaller cut one cycle's a hundredfold, and giving fragments that differ only in H their own sizes, in place of one, moved some onsets by over 200 K, in several functionals alike. Growth counts as the film's where it's near its composition, the precursor doesn't go on depositing with its residues, and no one foreign solid stays favoured, with over one atom a nm² of its foreign elements on the face, through all the doses (in unlimited growth, the precursor's) of the last cycle, or of most of the last ones where they swing. One usually is after some dose, so a real film may be impure. Growth doesn't count as self-limited where a longer dose of the precursor, or of a co-reactant with Al or Zn, was found to raise the deposit steeply, to several layers. All four functionals put every checked deposition from a halide, a carbonyl or RuO4 too far uphill, by about half of its enthalpy's mean size, so a lack of growth, or etching, may be false even where they agree. This model missed our pass mark against published processes (70% of each outcome right, and temperatures within 50 K, better than guessing their median and 75% in order). So did an earlier version, whose cases guided its changes. It ran at its own doses, on flat faces, and is fitted to no case, but wasn't built blind to any. Growth counted, self-limited or not, at any temperature that the paper tried, unless one foreign solid stayed favoured. The figures are rev-vdW-DF2's. Its new cases are too few for a pass. Of 6 processes that grew the metal, it grew it in 3, but all of those are just old cases with one more dose. In 6 that grew an oxide or a nitride, it grew no metal, but nothing else either. For 7 precursors, its temperatures of decomposition were a mean 219 K from the published ones (42% of the absolute temperature; +162 K with its sign), or 120 K (23%; +40 K) if their carbon can become graphite, against 85 K for guessing their median. Many of the published ones are only upper bounds, and one is disputed. On the old cases, which are no test of the changes, it grew the metal in 19 of the 24 that did (RPBE in 4, and rev-vdW-DF2 in 2 if every adsorbate crowds every other), and wrongly in 3 of the 11 that didn't. It was off by 78 K (16%; +58 K) in 18 lowest reported temperatures of growth, against 47 K for guessing, and by 267 K (50%; +255 K) in 8 of decomposition, or 126 K (24%; +37 K) with graphite, against 86 K. Temperatures outside 50 to 650 °C count as those ends, and without graphite 9 of the 15 precursors didn't decompose below 650 °C. Most of the processes that grew the metal burn the ligands of Ru, Rh or Ir, and none confirms the model's growth from a chloride, or of a silicide or an aluminide. The model also missed our pass mark on published processes for Co, Cu, Ni, Pt, W and four nitrides, with no silicide or aluminide among them. They were listed beforehand, but the model was then changed after runs on closely related cycles, and a few weren't calculated. In rev-vdW-DF2 it grew the metal in 13 of 15 that did (7 if every adsorbate crowds every other, and 4 in RPBE), though two of those were only a Cu precursor's own decomposition. The count stayed at 13 until more of nitrogen's steps were added, which made it 14, but that came after these results had been seen, so the gain is no test. It grew the metal in just 2 of 12 more that had been set aside as poorer tests. It grew a conducting nitride in 2 of 10 that did, and only from 450 °C. Of 28 that gave an oxide, another nitride or nothing, it wrongly grew the conductor in 11 (4 with that crowding), and nothing in 14. With O₂ or O₃ as the only co-reactant, all 12 processes of Co, Cu, Ni and W really gave oxides, but it gave the metal in 7. It was off by a mean 122 K (23% of the absolute temperature; +89 K with its sign) in 11 lowest reported temperatures of growth, most of all on the nitrides, against 79 K for guessing their median. In 11 temperatures of decomposition, many only bounds and none on Cu or Ni, it was off by 264 K (51%; +264 K), or 135 K (26%; +84 K) with graphite, against 66 K. Those figures count as 650 °C the 2 that didn't grow below that, and the 7 that didn't decompose (1 with graphite)."], "members": [{"member": "η₂-CuAl(001)", "note": "As the precursor lands, a ligand already lets go of much of its hold on the metal, so its binding includes that, and its first barriers aren't those of the whole molecule. Whether a search finds such a form is partly chance, and can make similar precursors' binding differ by over 2 eV. The precursor's carbon has no sink in the model's main runs, so any that stays shuts the face, and limits the growth by assumption. A lack of deposition by the precursor alone, or a window's upper end, is therefore no sign that it's stable. In the other limit, if its carbon can also become graphite with no barrier, which may be too easy, the precursor alone still stops up to 650 °C in rev-vdW-DF2. Other residues, or fragments that don't reach bare C, can still shut the face, so that is no sign of stability either. Near or below the simulated amounts of F* and O*, DFT's layers rebuild the face or react, so their saturation is unsure, and a real face may go on reacting.", "rev-vdW-DF2": 0.0, "r²SCAN+rVV10": 0.0, "optB88-vdW": 0.0, "RPBE": 0.0}, {"member": "θ-CuAl₂(001)", "note": "As the precursor lands, a ligand already lets go of much of its hold on the metal, so its binding includes that, and its first barriers aren't those of the whole molecule. Whether a search finds such a form is partly chance, and can make similar precursors' binding differ by over 2 eV. The precursor's carbon has no sink in the model's main runs, so any that stays shuts the face, and limits the growth by assumption. A lack of deposition by the precursor alone, or a window's upper end, is therefore no sign that it's stable. In the other limit, if its carbon can also become graphite with no barrier, which may be too easy, the precursor alone still stops up to 650 °C in rev-vdW-DF2. Other residues, or fragments that don't reach bare C, can still shut the face, so that is no sign of stability either. Near or below the simulated amounts of Cu* and F*, DFT's layers rebuild the face or react, so their saturation is unsure, and a real face may go on reacting.", "rev-vdW-DF2": 0.0, "r²SCAN+rVV10": 0.0, "optB88-vdW": 0.0, "RPBE": 0.0}, {"member": "θ-CuAl₂(101)", "note": "As the precursor lands, a ligand already lets go of much of its hold on the metal, so its binding includes that, and its first barriers aren't those of the whole molecule. Whether a search finds such a form is partly chance, and can make similar precursors' binding differ by over 2 eV. The precursor's carbon has no sink in the model's main runs, so any that stays shuts the face, and limits the growth by assumption. A lack of deposition by the precursor alone, or a window's upper end, is therefore no sign that it's stable. In the other limit, if its carbon can also become graphite with no barrier, which may be too easy, the precursor alone still stops up to 650 °C in rev-vdW-DF2. Other residues, or fragments that don't reach bare C, can still shut the face, so that is no sign of stability either. Near or below the simulated amounts of Cu*, F* and O*, DFT's layers rebuild the face or react, so their saturation is unsure, and a real face may go on reacting.", "rev-vdW-DF2": 0.0, "r²SCAN+rVV10": 0.0, "optB88-vdW": 0.0, "RPBE": 0.0}], "agreement": {"margin": 25.0, "all methods but RPBE": {"on_each_member's_sign": {"agree": 0, "disagree": 0, "too_close_to_tell": 3}, "on_each_pair's_order": {"agree": 0, "disagree": 0, "too_close_to_tell": 3}}, "all methods": {"on_each_member's_sign": {"agree": 0, "disagree": 0, "too_close_to_tell": 3}, "on_each_pair's_order": {"agree": 0, "disagree": 0, "too_close_to_tell": 3}}, "r²SCAN+rVV10 against rev-vdW-DF2": {"on_each_member's_sign": {"agree": 0, "disagree": 0, "too_close_to_tell": 3}, "on_each_pair's_order": {"agree": 0, "disagree": 0, "too_close_to_tell": 3}, "mean_difference": 0.0, "mean_absolute_difference_as_percent_of_the_mean_size": null, "mean_absolute_difference_in_changes_between_members_as_percent_of_their_mean_size": null}, "optB88-vdW against rev-vdW-DF2": {"on_each_member's_sign": {"agree": 0, "disagree": 0, "too_close_to_tell": 3}, "on_each_pair's_order": {"agree": 0, "disagree": 0, "too_close_to_tell": 3}, "mean_difference": 0.0, "mean_absolute_difference_as_percent_of_the_mean_size": null, "mean_absolute_difference_in_changes_between_members_as_percent_of_their_mean_size": null}, "RPBE against rev-vdW-DF2": {"on_each_member's_sign": {"agree": 0, "disagree": 0, "too_close_to_tell": 3}, "on_each_pair's_order": {"agree": 0, "disagree": 0, "too_close_to_tell": 3}, "mean_difference": 0.0, "mean_absolute_difference_as_percent_of_the_mean_size": null, "mean_absolute_difference_in_changes_between_members_as_percent_of_their_mean_size": null}}}]}